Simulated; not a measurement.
{"material": "P4₁2₁2 SiO₂(001) on R-3 BaSnF₆(10-10)", "family": "junctions of semiconductors and insulators", "design": {"substrate": "BaSnF6", "film": "SiO2 P4_12_12", "fit": 1}, "method": "One abrupt interface between two stoichiometric slabs in vacuum, at 0 K, with the film strained to the substrate. Indices are on the axes of each space group's standard setting. Each crystal was relaxed beforehand in r²SCAN+rVV10 in VASP. The learned potential PET-MAD ranked its faces and endings, and with D3 chose the arrangement, and but for magnetic metals and some other magnets set the film's thinning and inner displacements and each slab's far face, which DFT holds as they are. r²SCAN+rVV10 in our DFT code (PAW, 480 eV, dipole correction) relaxed up to 6 Å on each side of the interface, and the same atoms of each slab alone, for up to three pairs of endings. The values are those of the pair with the highest work of separation less the cost of its two cuts, which is the potential's less what the bare slabs gain in DFT. Band edges are those of the unstrained bulk crystals in HSE06, plus any spin–orbit shift from r²SCAN in VASP, lined up by the atoms' potentials in each slab's middle, and followed to the interface along any field there.", "check_against_measurements": {"summary": "The valence offsets were compared with published measurements on 103 pairs, whatever face was measured, and the conduction offsets on 40, many of them derived from measured gaps. They were 0.91 and 0.93 eV off (root mean square). Half of the valence offsets were within 0.38 eV, but 19 missed by over 1 eV, and the worst by 3.9 eV. Sorted afterwards, those with a face that is said to be made neutral by a partly filled plane, or with a warning of a field, did no better than predicting no change, and those with a gap of over 6 eV were about 1.2 eV off. The work and the dipole are unchecked. About a fifth of the library was added after this comparison: most of its magnets, ordered alloys and semimetals, every crystal of over 24 atoms, and those with Pr, Nd or a noble gas.", "properties": {"valence offset": {"bar": "missed, with a mean error in a change of 0.92 eV, against a bar of 0.35 and 1.76 for predicting no change", "least_change_taken_as_resolved": "0.95 eV"}, "conduction offset": {"bar": "missed, with a mean error in a change of 0.70 eV, against a bar of 0.35 and 1.42 for predicting no change", "least_change_taken_as_resolved": "0.95 eV"}}}, "warnings": ["Nothing tests how far the two crystals would react in time, or whether this interface could be grown. Other faces, endings or oxygen contents can give very different values."], "caution": "Some of these results are doubtful; see the notes after them.", "substrate": {"formula": "BaSnF6", "space_group": "R-3", "lattice_lengths_A": [7.32, 7.32, 7.318], "face": "(10-10)", "cells_in_the_ending": 1, "outer_planes_before_relaxing": "F, F at 0.4 Å, F at 1.1 Å, BaSn at 1.5 Å (the cut goes through a plane of F₂, and leaves it partly filled, with F)", "on_the_relaxed_bare_face": "each element's outermost atom lies at a depth of 0.0 Å for F, 1.4 Å for Sn and 1.6 Å for Ba", "hse06_gap_eV": 7.75, "r2scan_rvv10_gap_without_spin_orbit_coupling_eV": 6.27, "spin_orbit_coupling_included": true, "bare_ionisation_energy_eV": 11.17, "bare_electron_affinity_eV": 3.42}, "film": {"formula": "SiO2", "space_group": "P4_12_12", "lattice_lengths_A": [4.954, 4.954, 6.855], "face": "(001)", "cells_in_the_ending": 1, "outer_planes_before_relaxing": "O, Si at 0.4 Å, O at 0.9 Å, O at 1.7 Å", "on_the_relaxed_bare_face": "each element's outermost atom lies at a depth of 0.0 Å for O and 1.2 Å for Si", "note": "The lattice lengths are the unstrained crystal's, and the bare levels the strained film's.", "hse06_gap_eV": 7.56, "r2scan_rvv10_gap_without_spin_orbit_coupling_eV": 6.27, "spin_orbit_coupling_included": false, "bare_ionisation_energy_eV": 9.3, "bare_electron_affinity_eV": 1.75}, "fit": "2 cells of SiO₂(001) on 1 of BaSnF₆(10-10), with [1-10] along [0001], in 53.6 Å² and 138 atoms; the film is strained by +4.5% and +4.5% in the plane and −2.2% along its normal", "values": {"valence_offset_eV": 1.39, "conduction_offset_eV": 1.19, "work_of_separation_J_per_m2": 0.81, "shortest_distance_across_A": 1.6, "interface_dipole_eV": -0.48, "alignment": "staggered (type II), with the lower conduction edge in BaSnF₆ and the higher valence edge in SiO₂"}, "standard_errors": {}, "definitions": {"valence_offset_eV": "The film's valence edge less the substrate's.", "conduction_offset_eV": "The film's conduction edge less the substrate's.", "work_of_separation_J_per_m2": "The energy to part the interface into two relaxed slabs, with the film still strained.", "shortest_distance_across_A": "The shortest distance between an atom of the substrate and one of the film.", "interface_dipole_eV": "How far joining raises the film's levels against the substrate's, from where a common vacuum level puts them."}, "search": ["the learned potential PET-MAD, with D3's dispersion, relaxed 128 placings of 2 pairs of endings, and has a work of separation of 0.80 J/m² for this one", "BaSnF₆ ends, before relaxing and in one cell of its face, in F, F at 0.4 Å, F at 1.1 Å, BaSn at 1.5 Å (the cut goes through a plane of F₂, and leaves it partly filled, with F)", "SiO₂ ends, before relaxing and in one cell of its face, in O, Si at 0.4 Å, O at 0.9 Å, O at 1.7 Å", "SiO₂ is chiral, and the search may have laid it in either hand"], "other_endings": ["in the same DFT with SiO₂ ending in O, Si at 1.3 Å, O at 1.7 Å, O at 2.5 Å, which ranks 0.45 J/m² behind: valence offset +1.83 eV, conduction offset +1.63 eV, dipole −0.03 eV and work of separation 0.24 J/m², with a bare ionisation energy of 9.31 eV for SiO₂ and Si–F nearest across (its joined cell's furthest atom, of O, moved 2.27 Å; less sure, for a rearranged joined cell and a rearranged bare slab)"], "bonding": "shortest distance across 1.60 Å (Si–F, the film's atom first); contacts within 1.17 times their covalent radii and 0.7 Å of both atoms' shortest: Si–F 1.9 per nm² at 1.60 Å, O–Sn 1.9 per nm² at 2.00 Å", "structure": {"cell_A": [[7.318, 0.0, 0.0], [0.0, 7.32, 0.0], [0.0, 0.0, 53.76]], "symbols": "F F F Ba Sn F F F F F F Ba Sn F F F F F F Ba Sn F F F F F F Ba Sn F F F F F F Ba Sn F F F F F F Ba Sn F F F F F F Ba Sn F F F F F F Ba Sn F F F F F F Ba Sn F F F O Si O O Si O O Si O O Si O O Si O O Si O O Si O O Si O O Si O O Si O O Si O O Si O O Si O O Si O O Si O O Si O O Si O O Si O O Si O O Si O O Si O O Si O", "substrate_atoms": 72, "positions_from_the_learned_potential_A": [[4.75, 7.03, 7.4], [0.14, 1.07, 7.76], [0.07, 5.91, 8.48], [2.41, 7.28, 8.99], [6.12, 0.06, 8.78], [4.87, 1.55, 9.26], [7.18, 3.29, 9.58], [2.46, 4.73, 9.81], [4.92, 6.19, 9.89], [7.25, 0.45, 10.38], [2.41, 2.18, 10.46], [4.91, 3.66, 11.02], [1.2, 3.68, 10.95], [0.05, 5.21, 11.43], [2.44, 6.92, 11.65], [4.85, 1.09, 12.03], [0.04, 2.61, 12.15], [2.48, 4.05, 12.41], [4.88, 5.83, 12.74], [7.3, 0.03, 13.1], [3.65, 0.0, 13.16], [2.43, 1.5, 13.54], [4.87, 3.24, 13.77], [0.01, 4.75, 14.16], [2.43, 6.23, 14.26], [4.89, 0.42, 14.64], [0.01, 2.16, 14.88], [2.44, 3.66, 15.26], [6.1, 3.66, 15.26], [4.87, 5.16, 15.65], [7.31, 6.9, 15.88], [2.45, 1.09, 16.27], [4.87, 2.57, 16.37], [0.01, 4.08, 16.76], [2.45, 5.82, 16.99], [4.88, 0.0, 17.38], [1.22, 0.0, 17.38], [7.31, 1.5, 17.76], [2.43, 3.24, 17.99], [4.89, 4.75, 18.38], [7.31, 6.23, 18.48], [2.45, 0.42, 18.87], [4.89, 2.16, 19.1], [7.32, 3.66, 19.49], [3.66, 3.66, 19.49], [2.43, 5.16, 19.88], [4.87, 6.9, 20.11], [0.01, 1.09, 20.5], [2.43, 2.57, 20.6], [4.89, 4.08, 20.98], [0.0, 5.82, 21.24], [2.44, 7.29, 21.65], [6.09, 7.32, 21.59], [4.88, 1.5, 22.02], [7.27, 3.28, 22.36], [2.4, 4.71, 22.64], [4.88, 6.22, 22.71], [7.29, 0.42, 23.11], [2.38, 2.09, 23.34], [4.85, 3.68, 23.73], [1.23, 3.62, 23.83], [0.04, 5.12, 24.3], [2.45, 6.88, 24.4], [4.79, 1.17, 24.98], [7.3, 2.58, 24.97], [2.59, 3.99, 25.2], [4.87, 5.83, 25.47], [7.28, 0.01, 25.76], [3.57, 7.26, 26.01], [2.24, 1.35, 26.36], [6.93, 5.3, 27.66], [2.29, 6.15, 27.0], [6.23, 6.86, 46.36], [3.64, 3.94, 45.58], [1.47, 7.09, 45.31], [3.43, 5.33, 44.81], [2.47, 6.47, 44.2], [3.43, 0.31, 43.63], [1.57, 5.83, 43.02], [4.02, 1.26, 42.46], [6.5, 5.91, 41.97], [4.6, 0.35, 41.26], [5.55, 6.45, 40.78], [4.59, 5.23, 40.3], [6.49, 7.0, 39.58], [4.06, 4.28, 39.1], [1.61, 6.99, 38.62], [3.51, 5.23, 37.91], [2.56, 6.45, 37.43], [3.52, 0.35, 36.94], [1.62, 5.91, 36.23], [4.06, 1.3, 35.75], [6.5, 5.91, 35.27], [4.6, 0.35, 34.56], [5.55, 6.45, 34.07], [4.61, 5.27, 33.49], [6.52, 7.04, 32.91], [3.96, 4.33, 32.34], [1.62, 7.2, 31.8], [3.25, 5.21, 31.19], [2.31, 6.38, 30.59], [3.28, 7.29, 29.68], [1.11, 5.8, 29.7], [4.77, 0.25, 29.11], [5.83, 6.44, 29.7], [2.57, 3.2, 46.36], [7.29, 0.28, 45.58], [5.13, 3.43, 45.31], [7.09, 1.67, 44.81], [6.13, 2.81, 44.2], [7.09, 3.97, 43.63], [5.23, 2.17, 43.02], [0.36, 4.92, 42.46], [2.84, 2.25, 41.97], [0.94, 4.01, 41.26], [1.89, 2.79, 40.78], [0.94, 1.57, 40.3], [2.84, 3.34, 39.58], [0.4, 0.62, 39.1], [5.27, 3.33, 38.62], [7.17, 1.57, 37.91], [6.22, 2.79, 37.43], [7.17, 4.01, 36.94], [5.28, 2.25, 36.23], [0.4, 4.96, 35.75], [2.84, 2.25, 35.27], [0.94, 4.01, 34.56], [1.89, 2.79, 34.07], [0.94, 1.56, 33.65], [2.82, 3.33, 32.89], [0.38, 0.72, 32.4], [5.12, 3.38, 31.76], [7.18, 1.77, 31.31], [6.03, 2.67, 30.63], [6.68, 3.87, 29.77], [5.2, 1.7, 29.67], [6.95, 5.36, 29.26], [4.87, 0.24, 27.51]], "relaxed_positions_A": [[4.75, 7.03, 7.4], [0.14, 1.07, 7.76], [0.07, 5.91, 8.48], [2.41, 7.28, 8.99], [6.12, 0.06, 8.78], [4.87, 1.55, 9.26], [7.18, 3.29, 9.58], [2.46, 4.73, 9.81], [4.92, 6.19, 9.89], [7.25, 0.45, 10.38], [2.41, 2.18, 10.46], [4.91, 3.66, 11.02], [1.2, 3.68, 10.95], [0.05, 5.21, 11.43], [2.44, 6.92, 11.65], [4.85, 1.09, 12.03], [0.04, 2.61, 12.15], [2.48, 4.05, 12.41], [4.88, 5.83, 12.74], [7.3, 0.03, 13.1], [3.65, 0.0, 13.16], [2.43, 1.5, 13.54], [4.87, 3.24, 13.77], [0.01, 4.75, 14.16], [2.43, 6.23, 14.26], [4.89, 0.42, 14.64], [0.01, 2.16, 14.88], [2.44, 3.66, 15.26], [6.1, 3.66, 15.26], [4.87, 5.16, 15.65], [7.31, 6.9, 15.88], [2.45, 1.09, 16.27], [4.87, 2.57, 16.37], [0.01, 4.08, 16.76], [2.45, 5.82, 16.99], [4.88, 0.0, 17.38], [1.22, 0.0, 17.38], [7.31, 1.5, 17.76], [2.43, 3.24, 17.99], [4.89, 4.75, 18.38], [7.31, 6.23, 18.48], [2.45, 0.42, 18.87], [4.89, 2.16, 19.1], [7.32, 3.66, 19.49], [3.66, 3.66, 19.49], [2.43, 5.16, 19.88], [4.87, 6.9, 20.11], [0.01, 1.09, 20.5], [2.43, 2.57, 20.6], [4.89, 4.08, 20.98], [0.01, 5.82, 21.22], [2.45, 7.3, 21.64], [6.1, 7.32, 21.58], [4.88, 1.49, 22.02], [7.29, 3.26, 22.31], [2.4, 4.72, 22.6], [4.91, 6.23, 22.71], [7.32, 0.41, 23.09], [2.4, 2.11, 23.31], [4.85, 3.67, 23.72], [1.24, 3.63, 23.78], [0.02, 5.13, 24.25], [2.5, 6.9, 24.35], [4.82, 1.17, 24.95], [7.3, 2.59, 24.91], [2.57, 4.02, 25.15], [4.86, 5.81, 25.46], [7.32, 0.01, 25.71], [3.6, 7.27, 25.98], [2.3, 1.4, 26.3], [6.96, 5.36, 27.64], [2.26, 6.19, 26.92], [6.25, 6.88, 46.36], [3.65, 3.97, 45.58], [1.48, 7.11, 45.31], [3.45, 5.36, 44.81], [2.48, 6.5, 44.19], [3.44, 0.34, 43.63], [1.59, 5.86, 43.02], [4.03, 1.28, 42.46], [6.51, 5.94, 41.97], [4.61, 0.38, 41.26], [5.56, 6.48, 40.78], [4.61, 5.26, 40.29], [6.51, 7.02, 39.58], [4.07, 4.31, 39.1], [1.63, 7.02, 38.62], [3.53, 5.26, 37.91], [2.58, 6.48, 37.42], [3.53, 0.38, 36.94], [1.63, 5.93, 36.23], [4.07, 1.33, 35.75], [6.51, 5.94, 35.27], [4.61, 0.38, 34.55], [5.56, 6.48, 34.07], [4.63, 5.29, 33.49], [6.53, 7.06, 32.89], [3.98, 4.35, 32.34], [1.63, 7.24, 31.78], [3.26, 5.23, 31.2], [2.3, 6.37, 30.59], [3.25, 7.26, 29.63], [1.08, 5.75, 29.73], [4.75, 0.23, 29.11], [5.81, 6.43, 29.68], [2.59, 3.22, 46.36], [7.31, 0.31, 45.58], [5.14, 3.45, 45.31], [7.11, 1.7, 44.81], [6.14, 2.84, 44.19], [7.1, 4.0, 43.63], [5.25, 2.2, 43.02], [0.37, 4.94, 42.46], [2.85, 2.28, 41.97], [0.95, 4.04, 41.26], [1.9, 2.82, 40.78], [0.95, 1.6, 40.29], [2.85, 3.36, 39.58], [0.41, 0.65, 39.1], [5.29, 3.36, 38.62], [7.19, 1.6, 37.91], [6.24, 2.82, 37.42], [7.19, 4.04, 36.94], [5.29, 2.27, 36.23], [0.41, 4.99, 35.75], [2.86, 2.28, 35.27], [0.95, 4.04, 34.55], [1.9, 2.82, 34.07], [0.95, 1.6, 33.64], [2.85, 3.35, 32.89], [0.39, 0.75, 32.39], [5.14, 3.42, 31.74], [7.18, 1.8, 31.28], [6.01, 2.68, 30.6], [6.62, 3.84, 29.67], [5.13, 1.69, 29.7], [6.94, 5.35, 29.24], [4.86, 0.26, 27.51]], "largest_force_eV_per_A": 0.056}, "notes_on_the_results": {"warnings": ["BaSnF₆'s bare levels, and so the dipole, are those of its partly filled plane, and may be far from a real surface's. So may the line-up, where the crystals hardly bond.", "The joined cell has rearranged, moving an atom of F in BaSnF₆ by 3.1 Å and an atom of O in SiO₂ by 3.0 Å, and another search could end elsewhere.", "The crystals have begun to react or mix, and the values include that. These atoms have lost at least half of their shortest bonds to their own crystal, and are bonded to the other: 1 F of BaSnF₆ (from Sn to Si).", "Alone, the slab of SiO₂ has rearranged, moving an atom of O by 2.7 Å, much as in the joined cell. Its bare levels are that slab's, and the work is measured against it."]}, "run_times": ["structure search with the learned potential PET-MAD and D3 (138 atoms): 1,206 s on 16 vCPUs (AMD EPYC).", "r²SCAN+rVV10 potentials and edges of a bulk crystal in our DFT code, 2 runs (8 to 12 atoms): 4 to 6 s each on 16 vCPUs (AMD EPYC).", "HSE06 band edges of a bulk crystal in our DFT code, 2 runs (8 to 12 atoms): 8 s each on 16 vCPUs (AMD EPYC).", "r²SCAN+rVV10 relaxation of a slab in our DFT code, 5 runs (66 to 138 atoms): 22 to 357 s each on 16 vCPUs (AMD EPYC, Intel Xeon).", "r²SCAN+rVV10 single point of a slab in our DFT code, 5 runs (66 to 138 atoms): 28 to 210 s each on 16 vCPUs (AMD EPYC, Intel Xeon)."]}